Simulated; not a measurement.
{"formula": "ZrV4Mn5", "space_group": "P4/mmm", "property": "magnetocrystalline anisotropy and orbital moments", "method": {"name": "r²SCAN with spin–orbit coupling, in the projected form, by second variation, summed by tetrahedra", "program": "dft", "known_error": "On 20 ferromagnetic metals in our tests, given their measured structures and orders, it had the measured easy direction for 16 and the anisotropy constant within a factor of two for 10, but another order can reverse its sign. r²SCAN has no unique form for spins that can tilt. On 60 random magnets with small cells, in the DFT code but with smearing, older PAW data and coarser k-meshes, the spin–orbit part in its multicollinear form, which we trust less, differed from the projected form's by a median of 21%, and had the other sign for 6. In the projected form, second variation came within 10% of self-consistent runs for 56 of the 58 of those that had both."}, "notes": ["The anisotropy field is 2K/M, the magnetic hardness is √(K/μ₀M²), and the bound on the energy product is for a coercivity as large as that field.", "The anisotropy is for 0 K, and includes the dipolar energy. We haven't tested the orbital moments against measurements.", "The remaining notes are on the crystal's structure and ground state.", "r²SCAN can give a metal moments that are too large, or that the real one lacks, and can choose the wrong order.", "r²SCAN's large moments on V or Mn made several metals' volumes over 5% too large in our tests."], "structure": {"cell": {"a": 3.022, "c": 15.847}, "sites": [["Zr", "1a", 0, 0, 0], ["V", "2g", 0, 0, 0.2165], ["V", "2g", 0, 0, 0.406], ["Mn", "1d", 0.5, 0.5, 0.5], ["Mn", "2h", 0.5, 0.5, 0.1293], ["Mn", "2h", 0.5, 0.5, 0.313]], "relaxed_in": "r²SCAN", "starting_structure": "a guess, made by putting other elements into a known structure and scaling its cell"}, "values": {"anisotropy_constant_MJ_per_m3": 0.24, "anisotropy_energy_meV_per_magnetic_atom": 0.024, "easy_axis": "c", "direction_is_clear_of_the_k_point_error": true, "anisotropy_field_T": 2.0, "magnetic_hardness_parameter": 1.79, "bound_on_the_energy_product_kJ_per_m3": 19, "spin_magnetisation_T": 0.31, "orbital_moments_μB": {"spins along c": {"Zr": -0.029, "V1": -0.023, "V2": -0.025, "Mn1": 0.009, "Mn2": 0.006, "Mn3": 0.009}, "spins along a": {"Zr": -0.018, "V1": -0.024, "V2": -0.026, "Mn1": 0.009, "Mn2": 0.006, "Mn3": 0.008}}}, "ground_state": {"method": "r²SCAN", "program": "dft", "energy_above_hull_meV_per_atom": 17, "magnetic_order": "ferrimagnetic"}, "notes_on_the_results": {"notes": ["In the calculated order, spins are opposed in all of the Mn2–V1 pairs at 2.54 Å and in all of the Mn3–V2 pairs at 2.60 Å. An element's sites are numbered as they come in the structure. The real crystal's pattern can be another.", "Spin–orbit coupling is added to the collinear state by second variation. In r²SCAN the spin moments within atomic spheres are Zr −0.73, V1 −2.04, V2 −2.07, Mn1 2.84, Mn2 3.15, Mn3 2.91 μB. The magnetic atoms are taken to be those of V1, V2, Mn1, Mn2 and Mn3.", "The easy axis is c. Spins at right angles to it, along a, cost 0.0243 meV per magnetic atom more, so K = 0.242 MJ/m³, to within about 0.012 from the k-points and how they are summed.", "In meV per magnetic atom, the energy along a less that along c is made of +0.0274 from spin–orbit coupling in second variation with smearing, −0.0004 from removing the smearing and −0.0026 from the dipolar fields between the atoms (without a sample's shape). Half the change in each element's spin–orbit energy is Zr +0.0206, V +0.0011, Mn +0.0053. That splits what two elements cause together equally between them, and would add up to the first part if second order were exact.", "Orbital moments are means over a site's atoms, projected on orthogonalised (Löwdin) atomic orbitals, in second variation, and positive where parallel to the atom's spin.", "The dipolar part is summed over the spin density of the run without spin–orbit coupling. It leaves out each atom's field on itself, taking an atom to be all the points that lie nearest to it. With touching spheres as the atoms, it would be −0.0013 meV per magnetic atom, in place of −0.0026.", "In its projected form, r²SCAN sees the spin density only along the direction that is being tested, so a tilt of the spins away from that direction has no exchange field.", "The finest k-mesh has 2,304 points. The directions' energies are summed on it by tetrahedra, which have no smearing but converge more slowly with the k-mesh. The density, the spin and orbital moments and the elements' shares have a Gaussian smearing of 0.1 eV. The PAW data and the cutoff, of 528 eV, are the defaults of the DFT code."]}, "run_times": {"this_property": ["r²SCAN single point (10 atoms, 288 k-points, spin-polarised): 18 s on 4 vCPUs (Intel Xeon).", "NumPy and SciPy, dipolar sum over the spin density: 4 s on 4 vCPUs (Intel Xeon).", "r²SCAN single point with force-theorem magnetic anisotropy, continued from the converged state (10 atoms, 288 k-points, 2,304-point k-mesh for the non-self-consistent bands, spin-polarised): 2.8 min on 4 vCPUs (Intel Xeon).", "Together these used 13 vCPU-minutes."]}}